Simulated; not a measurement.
{"material": "amorphous As₂₆Si₂₀S₅₄", "family": "chalcogenide glasses", "design": {"Ge": 0, "As": 26, "Sb": 0, "Si": 20, "Ga": 0, "chalcogens": {"S": 100}}, "nominal_atomic_percent": {"As": 26, "Si": 20, "S": 54.0}, "method": "One small cell of this glass, which a learned potential quenched from the melt. r²SCAN-D3 in the DFT code relaxed the atoms without spin, in a cell whose volume the potential had set, and HSE06 was run on the result. A gap lies between a cell's highest filled and lowest empty levels at Γ. The gap without tail states leaves about four orbitals per hundred atoms out of each band. The formation energy is from the elements' crystals, with no correction. The quench is many orders of magnitude faster than any real melt's, and the glass has no hydrogen or pores, so a deposited film may be denser or lighter. This composition may crystallise or unmix when it is really melted. In tests r²SCAN-D3 lowered the potential's resting cells by 20 to 75 meV/atom, so the potential's structures are approximate.", "check_against_measurements": "None of these values has been checked against measurements.", "atoms_in_the_cell": {"As": 22, "S": 44, "Si": 16}, "shows_crystalline_order": false, "formation_energy_ev_per_atom": -0.363, "r2scan_gap_ev": 0.829, "r2scan_gap_without_tail_states_ev": 2.154, "hse06_gap_ev": 1.331, "hse06_gap_without_tail_states_ev": 2.719, "relaxation": {"converged": true, "steps": 20, "energy_change_ev": -1.62, "largest_force_left_ev_per_angstrom": 0.037}, "structure_from_the_learned_potential": {"cubic_cell_side_angstrom": 13.499, "positions_angstrom": {"As": [[2.441, 12.776, 0.848], [9.053, 8.744, 3.024], [12.62, 8.967, 3.754], [2.319, 9.847, 10.126], [7.308, 2.493, 11.228], [3.577, 6.02, 11.434], [11.635, 8.591, 0.16], [8.269, 10.985, 0.177], [9.92, 8.443, 5.359], [1.129, 9.555, 5.156], [10.445, 2.912, 1.92], [5.311, 12.341, 11.621], [12.853, 6.411, 4.389], [2.693, 1.758, 1.452], [8.878, 12.693, 10.346], [1.152, 6.849, 1.209], [6.734, 12.982, 0.021], [10.493, 6.059, 5.023], [0.197, 9.122, 1.521], [8.705, 10.406, 11.296], [4.689, 11.664, 0.386], [12.676, 5.566, 2.064]], "S": [[2.579, 10.061, 3.474], [11.644, 1.012, 2.269], [2.254, 6.511, 3.158], [3.909, 3.236, 5.027], [10.922, 6.821, 1.406], [1.399, 5.593, 11.212], [1.044, 1.677, 6.548], [6.446, 4.602, 11.121], [7.774, 6.868, 2.938], [10.947, 5.937, 7.231], [3.524, 3.401, 8.564], [11.334, 11.089, 3.905], [1.198, 2.548, 13.436], [11.115, 12.741, 10.028], [9.011, 6.798, 9.934], [6.55, 1.701, 9.205], [1.718, 12.885, 12.19], [5.443, 8.672, 11.956], [8.664, 13.041, 3.284], [8.123, 8.076, 6.709], [0.731, 11.74, 5.568], [1.203, 1.788, 3.209], [3.464, 0.147, 8.739], [0.753, 1.912, 10.035], [6.939, 1.369, 5.71], [11.611, 10.334, 7.466], [0.828, 8.379, 9.243], [8.501, 12.03, 8.213], [12.254, 7.28, 11.896], [8.975, 1.792, 0.567], [7.666, 4.805, 7.763], [9.267, 3.006, 3.868], [4.871, 7.829, 4.887], [5.759, 9.787, 8.948], [3.774, 0.002, 4.795], [10.287, 12.012, 0.371], [1.761, 9.178, 12.231], [11.294, 13.414, 6.485], [9.332, 3.251, 10.509], [7.266, 10.053, 3.604], [4.11, 6.628, 9.335], [6.072, 1.825, 2.618], [4.082, 1.988, 11.704], [4.874, 8.28, 1.649]], "Si": [[7.833, 1.45, 3.776], [2.457, 1.68, 4.922], [3.538, 8.178, 3.28], [8.117, 4.864, 9.851], [0.739, 7.609, 11.223], [10.613, 12.135, 8.054], [4.388, 8.572, 10.084], [1.972, 1.466, 11.765], [4.497, 1.807, 9.602], [5.179, 1.592, 4.546], [6.364, 10.311, 10.944], [6.234, 8.246, 3.303], [2.143, 1.787, 8.382], [8.972, 6.478, 7.834], [12.133, 11.588, 5.795], [9.836, 0.153, 1.604]]}}, "structure_relaxed_by_dft": {"cubic_cell_side_angstrom": 13.499, "positions_angstrom": {"As": [[2.226, 12.98, 0.652], [9.423, 8.953, 3.385], [12.758, 8.509, 3.959], [2.399, 10.023, 10.609], [7.174, 2.439, 11.362], [2.709, 6.228, 11.387], [11.603, 8.376, 0.76], [7.95, 10.751, 0.095], [10.434, 8.175, 5.517], [1.189, 9.258, 5.408], [10.706, 2.597, 1.793], [5.134, 12.385, 11.428], [13.158, 6.085, 4.511], [2.577, 1.963, 1.244], [8.961, 12.793, 10.65], [1.314, 6.672, 1.333], [6.45, 12.833, 13.438], [10.739, 5.783, 4.98], [0.3, 8.886, 1.763], [8.559, 10.376, 11.208], [4.32, 11.62, 0.113], [13.044, 5.209, 2.226]], "S": [[2.682, 9.818, 3.772], [11.643, 0.568, 2.251], [2.627, 6.291, 3.129], [3.918, 3.497, 4.811], [11.348, 6.169, 1.1], [0.498, 5.905, 10.96], [1.042, 1.91, 6.31], [6.49, 4.623, 11.229], [8.15, 7.031, 2.853], [11.098, 5.464, 7.229], [3.577, 3.44, 8.363], [11.345, 11.169, 4.057], [1.121, 2.87, 13.236], [11.202, 12.741, 10.316], [9.361, 6.493, 9.979], [6.479, 1.608, 9.304], [1.348, 13.154, 12.083], [5.494, 8.603, 11.768], [8.357, 13.03, 3.105], [8.488, 7.797, 6.703], [0.734, 11.397, 5.975], [1.101, 2.11, 3.024], [3.325, 0.215, 8.572], [0.632, 2.108, 9.771], [6.9, 1.519, 5.478], [11.232, 10.395, 7.596], [0.704, 9.116, 9.371], [8.582, 12.598, 8.422], [11.959, 8.7, 11.949], [9.171, 1.618, 0.431], [7.645, 4.686, 7.875], [9.432, 2.938, 3.677], [5.172, 7.447, 4.969], [5.608, 9.827, 8.742], [3.755, 0.293, 4.329], [10.03, 11.691, 0.341], [2.094, 8.479, 12.26], [11.621, 13.495, 6.775], [9.225, 3.002, 10.618], [7.528, 9.971, 4.168], [3.54, 6.815, 9.374], [6.154, 2.204, 2.386], [3.861, 2.162, 11.544], [5.144, 8.546, 1.896]], "Si": [[7.839, 1.551, 3.551], [2.456, 1.955, 4.671], [3.802, 8.034, 3.45], [8.174, 4.74, 9.933], [0.227, 8.006, 11.12], [10.699, 12.327, 8.281], [4.339, 8.682, 9.984], [1.769, 1.672, 11.562], [4.411, 1.82, 9.49], [5.199, 1.889, 4.263], [6.266, 10.374, 10.76], [6.554, 8.212, 3.5], [2.1, 1.924, 8.167], [9.186, 6.174, 7.844], [12.058, 11.541, 5.935], [9.763, 13.39, 1.556]]}}, "run_times": ["a learned potential's quench at 0.5 K/ps in LAMMPS, 4 melts to a run, 4 runs (400 atoms): 6,950 to 7,787 s each on 4 vCPUs (AMD EPYC).", "a learned potential's quench of 6 small cells in LAMMPS (78 atoms): 305 s on 4 vCPUs (AMD EPYC).", "r²SCAN-D3 relaxation, 6 runs (77 to 82 atoms): 52 to 252 s each on 16 vCPUs (AMD EPYC).", "r²SCAN-D3 single point, 6 runs (77 to 82 atoms): 6 to 16 s each on 16 vCPUs (AMD EPYC, Intel Xeon).", "HSE06 single point, 6 runs (77 to 82 atoms): 18 to 36 s each on 16 vCPUs (AMD EPYC)."]}